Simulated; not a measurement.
{"material": "RhAl", "structure_type": "CsCl type", "space_group": "Pm-3m (221)", "method": "Plane-wave PAW DFT, on a perfect, fully ordered crystal. r²SCAN, PBEsol and RPBE each relaxed it at 0 K within its space group, and searched its primitive cell for a lower electronic or magnetic state. Each keeps its own lattice. The main method is r²SCAN, whose lattice and moments any further method takes, with no such search. Spin–orbit coupling is left out unless it's named. The values are thermal means at 295 K over the interpolated bands' Fermi surface, of both spins. ρλ is the resistivity times the mean free path if every state has the same path, and at equal specularity and reflection a lower one usually means that walls and grain boundaries cost less. Its mean is that of the mean conductivity. The ballistic conductance is per area of the named plane. Sheets are counted in the double-zone scheme where the space group sticks bands together. These values have no lab check of their own.", "conventional_cell_by_method": {"r²SCAN": {"a_A": 2.9785}, "PBEsol": {"a_A": 2.9722}, "RPBE": {"a_A": 3.0201}}, "primitive_cell_in_r²SCAN": {"vectors_A": [[2.9785, 0.0, 0.0], [0.0, 2.9785, 0.0], [0.0, 0.0, 2.9785]], "fractional_sites": [["Rh", 0.0, 0.0, 0.0], ["Al", 0.5, 0.5, 0.5]]}, "by_method": {"r²SCAN": {"rho_lambda_1e-16_ohm_m2": 17.3, "ballistic_conductance_1e15_S_m2": {"(001)": 0.47, "(110)": 0.413, "(111)": 0.42, "mean over all planes": 0.433}, "area_of_both_spins_per_A2": 17.6, "mean_speed_1e5_m_s": 8.77, "states_per_eV_and_atom": 0.218}, "PBEsol": {"rho_lambda_1e-16_ohm_m2": 16.9, "ballistic_conductance_1e15_S_m2": {"(001)": 0.481, "(110)": 0.423, "(111)": 0.43, "mean over all planes": 0.443}, "area_of_both_spins_per_A2": 18.1, "mean_speed_1e5_m_s": 8.38, "states_per_eV_and_atom": 0.232}, "RPBE": {"rho_lambda_1e-16_ohm_m2": 17.1, "ballistic_conductance_1e15_S_m2": {"(001)": 0.478, "(110)": 0.42, "(111)": 0.427, "mean over all planes": 0.44}, "area_of_both_spins_per_A2": 17.9, "mean_speed_1e5_m_s": 8.1, "states_per_eV_and_atom": 0.254}, "r²SCAN with spin–orbit coupling": {"rho_lambda_1e-16_ohm_m2": 17.4, "ballistic_conductance_1e15_S_m2": {"(001)": 0.465, "(110)": 0.411, "(111)": 0.418, "mean over all planes": 0.43}, "area_of_both_spins_per_A2": 17.5, "mean_speed_1e5_m_s": 8.65, "states_per_eV_and_atom": 0.218}, "LAK": {"rho_lambda_1e-16_ohm_m2": 18.0, "ballistic_conductance_1e15_S_m2": {"(001)": 0.453, "(110)": 0.399, "(111)": 0.405, "mean over all planes": 0.418}, "area_of_both_spins_per_A2": 17.0, "mean_speed_1e5_m_s": 8.74, "states_per_eV_and_atom": 0.211}, "TASK": {"rho_lambda_1e-16_ohm_m2": 16.8, "ballistic_conductance_1e15_S_m2": {"(001)": 0.484, "(110)": 0.428, "(111)": 0.434, "mean over all planes": 0.447}, "area_of_both_spins_per_A2": 18.2, "mean_speed_1e5_m_s": 9.48, "states_per_eV_and_atom": 0.208}, "HSE06": {"rho_lambda_1e-16_ohm_m2": 18.6, "ballistic_conductance_1e15_S_m2": {"(001)": 0.436, "(110)": 0.386, "(111)": 0.392, "mean over all planes": 0.404}, "area_of_both_spins_per_A2": 16.5, "mean_speed_1e5_m_s": 9.99, "states_per_eV_and_atom": 0.167}}, "mean_rho_lambda": {"range_across_methods_as_percent_of_their_mean": 10.0, "over_copper's_in_the_same_functional": {"r²SCAN": 2.64, "PBEsol": 2.6, "RPBE": 2.46, "r²SCAN with spin–orbit coupling": 2.65, "LAK": 2.72, "TASK": 2.55, "HSE06": 2.82}}, "sheets_in_r²SCAN_at_0_K_with_at_least_1_percent_of_the_area": [{"copies": 1, "form": "closed, around holes", "percent_of_the_area": 45.0, "mean_speed_1e5_m_s": 12.9}, {"copies": 3, "form": "closed, around electrons", "percent_of_the_area": 55.0, "mean_speed_1e5_m_s": 5.4}], "percent_of_the_projected_states_within_0.1_eV_of_the_Fermi_level_in_r²SCAN": {"Rh s": 3, "Rh p": 3, "Rh d": 65, "Al s": 1, "Al p": 28}, "run_times": ["r²SCAN relaxation of the crystal, with a search for lower electronic states, in the DFT code (2 atoms): 14 s on 16 vCPUs (AMD EPYC).", "PBEsol relaxation of the crystal, with a search for lower electronic states, in the DFT code (2 atoms): 9 s on 32 vCPUs (AMD EPYC).", "RPBE relaxation of the crystal, with a search for lower electronic states, in the DFT code (2 atoms): 10 s on 32 vCPUs (AMD EPYC).", "r²SCAN Fermi surface, in the DFT code (2 atoms): 6 s on 16 vCPUs (AMD EPYC).", "PBEsol Fermi surface, in the DFT code (2 atoms): 4 s on 16 vCPUs (AMD EPYC).", "RPBE Fermi surface, in the DFT code (2 atoms): 4 s on 16 vCPUs (AMD EPYC).", "r²SCAN with spin–orbit coupling Fermi surface, in the DFT code (2 atoms): 5 s on 16 vCPUs (AMD EPYC).", "LAK Fermi surface, in the DFT code (2 atoms): 5 s on 16 vCPUs (AMD EPYC).", "TASK Fermi surface, in the DFT code (2 atoms): 6 s on 16 vCPUs (AMD EPYC).", "HSE06 Fermi surface, in the DFT code (2 atoms): 6 s on 16 vCPUs (AMD EPYC)."]}